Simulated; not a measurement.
{"series": "Ordered monolayers: R–OH → RO* + H*; bare α-Al₂O₃(0001); 5.11 molecules per nm²", "what_changes": "the tail", "about": "These values are gathered from the members' own records, and the series may have further members that aren't given here. A pair of members is compared in the methods that have both. The methods disagree on it if two put it in opposite orders, each by more than any stated margin, and it's otherwise too close to tell if one is within that margin. Signs are counted likewise. A percentage is null where the mean size is within the margin. Agreement between methods doesn't show that they're right.", "quantities": [{"quantity": "the energy of the equation, per molecule, in eV", "methods_and_checks": ["Plane-wave PAW DFT in VASP 6.6.1, at 0 K with no vibrations. rev-vdW-DF2 relaxed the structures, and r²SCAN+rVV10, optB88-vdW and BEEF-vdW are single points on those. These calculations missed our marks against measured monolayers, as their changes of work function are off by 69 to 87%, mostly too negative, and their energies are unchecked. A second, harder search of 55 random layers found a packing over 0.1 eV lower for 3 of them, by up to 0.3 eV (16%). It moved their changes of work function, which depend strongly on the packing, by about 0.14 eV (12%) on average, and by up to 1.6 eV."], "members": [{"member": "R = butyl", "rev-vdW-DF2": -1.93, "r²SCAN+rVV10": -2.04, "optB88-vdW": -2.17, "BEEF-vdW": -1.78}, {"member": "R = phenyl", "rev-vdW-DF2": -1.94, "r²SCAN+rVV10": -2.07, "optB88-vdW": -2.18, "BEEF-vdW": -1.7}, {"member": "R = octyl", "rev-vdW-DF2": -2.25, "r²SCAN+rVV10": -2.29, "optB88-vdW": -2.61, "BEEF-vdW": -2.11}, {"member": "R = dodecyl", "rev-vdW-DF2": -2.52, "r²SCAN+rVV10": -2.63, "optB88-vdW": -3.03, "BEEF-vdW": -2.13}, {"member": "R = octadecyl", "rev-vdW-DF2": -2.99, "r²SCAN+rVV10": -3.07, "optB88-vdW": -3.71, "BEEF-vdW": -2.47}], "agreement": {"margin": 0.1, "all methods": {"on_each_member's_sign": {"agree": 5, "disagree": 0}, "on_each_pair's_order": {"agree": 8, "disagree": 0, "too_close_to_tell": 2}}, "r²SCAN+rVV10 against rev-vdW-DF2": {"on_each_member's_sign": {"agree": 5, "disagree": 0}, "on_each_pair's_order": {"agree": 9, "disagree": 0, "too_close_to_tell": 1}, "mean_difference": -0.094, "mean_absolute_difference_as_percent_of_the_mean_size": 4.0, "mean_absolute_difference_in_changes_between_members_as_percent_of_their_mean_size": 7.8}, "optB88-vdW against rev-vdW-DF2": {"on_each_member's_sign": {"agree": 5, "disagree": 0}, "on_each_pair's_order": {"agree": 9, "disagree": 0, "too_close_to_tell": 1}, "mean_difference": -0.414, "mean_absolute_difference_as_percent_of_the_mean_size": 17.8, "mean_absolute_difference_in_changes_between_members_as_percent_of_their_mean_size": 45.6}, "BEEF-vdW against rev-vdW-DF2": {"on_each_member's_sign": {"agree": 5, "disagree": 0}, "on_each_pair's_order": {"agree": 8, "disagree": 0, "too_close_to_tell": 2}, "mean_difference": 0.288, "mean_absolute_difference_as_percent_of_the_mean_size": 12.4, "mean_absolute_difference_in_changes_between_members_as_percent_of_their_mean_size": 37.0}}}, {"quantity": "the change of work function, in eV", "methods_and_checks": ["Plane-wave PAW DFT in VASP 6.6.1, at 0 K with no vibrations. rev-vdW-DF2 relaxed the structures, and r²SCAN+rVV10, optB88-vdW and BEEF-vdW are single points on those. These calculations missed our marks against measured monolayers, as their changes of work function are off by 69 to 87%, mostly too negative, and their energies are unchecked. A second, harder search of 55 random layers found a packing over 0.1 eV lower for 3 of them, by up to 0.3 eV (16%). It moved their changes of work function, which depend strongly on the packing, by about 0.14 eV (12%) on average, and by up to 1.6 eV."], "members": [{"member": "R = butyl", "rev-vdW-DF2": 1.31, "r²SCAN+rVV10": 1.45, "optB88-vdW": 1.32, "BEEF-vdW": 1.44}, {"member": "R = phenyl", "rev-vdW-DF2": 1.49, "r²SCAN+rVV10": 1.66, "optB88-vdW": 1.51, "BEEF-vdW": 1.63}, {"member": "R = octyl", "rev-vdW-DF2": 1.16, "r²SCAN+rVV10": 1.31, "optB88-vdW": 1.18, "BEEF-vdW": 1.31}, {"member": "R = dodecyl", "rev-vdW-DF2": 1.28, "r²SCAN+rVV10": 1.43, "optB88-vdW": 1.3, "BEEF-vdW": 1.42}, {"member": "R = octadecyl", "rev-vdW-DF2": 0.9, "r²SCAN+rVV10": 1.05, "optB88-vdW": 0.92, "BEEF-vdW": 1.05}], "agreement": {"margin": 0.3, "all methods": {"on_each_member's_sign": {"agree": 5, "disagree": 0}, "on_each_pair's_order": {"agree": 4, "disagree": 0, "too_close_to_tell": 6}}, "r²SCAN+rVV10 against rev-vdW-DF2": {"on_each_member's_sign": {"agree": 5, "disagree": 0}, "on_each_pair's_order": {"agree": 4, "disagree": 0, "too_close_to_tell": 6}, "mean_difference": 0.152, "mean_absolute_difference_as_percent_of_the_mean_size": 12.4, "mean_absolute_difference_in_changes_between_members_as_percent_of_their_mean_size": null}, "optB88-vdW against rev-vdW-DF2": {"on_each_member's_sign": {"agree": 5, "disagree": 0}, "on_each_pair's_order": {"agree": 4, "disagree": 0, "too_close_to_tell": 6}, "mean_difference": 0.018, "mean_absolute_difference_as_percent_of_the_mean_size": 1.5, "mean_absolute_difference_in_changes_between_members_as_percent_of_their_mean_size": null}, "BEEF-vdW against rev-vdW-DF2": {"on_each_member's_sign": {"agree": 5, "disagree": 0}, "on_each_pair's_order": {"agree": 4, "disagree": 0, "too_close_to_tell": 6}, "mean_difference": 0.142, "mean_absolute_difference_as_percent_of_the_mean_size": 11.6, "mean_absolute_difference_in_changes_between_members_as_percent_of_their_mean_size": null}}}]}